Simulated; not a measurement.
{"material": "R3m BaTiO₃(11-20) on F-43m AlP(110)", "family": "junctions of semiconductors and insulators", "design": {"substrate": "AlP", "film": "BaTiO3 R3m", "fit": 1}, "method": "One abrupt interface between two stoichiometric slabs in vacuum, at 0 K, with the film strained to the substrate. Indices are on the axes of each space group's standard setting. Each crystal was relaxed beforehand in r²SCAN+rVV10 in VASP. The learned potential PET-MAD ranked its faces and endings, and with D3 chose the arrangement, and but for magnetic metals and some other magnets set the film's thinning and inner displacements and each slab's far face, which DFT holds as they are. r²SCAN+rVV10 in our DFT code (PAW, 480 eV, dipole correction) relaxed up to 6 Å on each side of the interface, and the same atoms of each slab alone, for up to three pairs of endings. The values are those of the pair with the highest work of separation less the cost of its two cuts, which is the potential's less what the bare slabs gain in DFT. Band edges are those of the unstrained bulk crystals in HSE06, plus any spin–orbit shift from r²SCAN in VASP, lined up by the atoms' potentials in each slab's middle, and followed to the interface along any field there.", "check_against_measurements": {"summary": "The valence offsets were compared with published measurements on 103 pairs, whatever face was measured, and the conduction offsets on 40, many of them derived from measured gaps. They were 0.91 and 0.93 eV off (root mean square). Half of the valence offsets were within 0.38 eV, but 19 missed by over 1 eV, and the worst by 3.9 eV. Sorted afterwards, those with a face that is said to be made neutral by a partly filled plane, or with a warning of a field, did no better than predicting no change, and those with a gap of over 6 eV were about 1.2 eV off. The work and the dipole are unchecked. About a fifth of the library was added after this comparison: most of its magnets, ordered alloys and semimetals, every crystal of over 24 atoms, and those with Pr, Nd or a noble gas.", "properties": {"valence offset": {"bar": "missed, with a mean error in a change of 0.92 eV, against a bar of 0.35 and 1.76 for predicting no change", "least_change_taken_as_resolved": "0.95 eV"}, "conduction offset": {"bar": "missed, with a mean error in a change of 0.70 eV, against a bar of 0.35 and 1.42 for predicting no change", "least_change_taken_as_resolved": "0.95 eV"}}}, "known_limit": "Our DFT code often warns that a k-mesh, which is shifted off Γ, lacks the crystal's symmetry. For 107 bulk crystals with that warning, the HSE06 gaps were within 0.1 eV of VASP's. Its effect on the slabs is untested.", "warnings": ["Nothing tests how far the two crystals would react in time, or whether this interface could be grown. Other faces, endings or oxygen contents can give very different values."], "caution": "Some of these results are doubtful; see the notes after them.", "substrate": {"formula": "AlP", "space_group": "F-43m", "lattice_lengths_A": [5.464, 5.464, 5.464], "face": "(110)", "cells_in_the_ending": 1, "outer_planes_before_relaxing": "AlP, AlP at 1.9 Å", "on_the_relaxed_bare_face": "each element's outermost atom lies at a depth of 0.0 Å for P and 0.6 Å for Al", "hse06_gap_eV": 2.27, "r2scan_rvv10_gap_without_spin_orbit_coupling_eV": 1.86, "spin_orbit_coupling_included": false, "bare_ionisation_energy_eV": 6.29, "bare_electron_affinity_eV": 4.02}, "film": {"formula": "BaTiO3", "space_group": "R3m", "lattice_lengths_A": [5.654, 5.654, 6.944], "face": "(11-20)", "cells_in_the_ending": 1, "outer_planes_before_relaxing": "O, BaTiO at 1.4 Å, O₂ at 2.8 Å (the cut goes through a plane of O₂, and leaves it partly filled, with O)", "on_the_relaxed_bare_face": "each element's outermost atom lies at a depth of 0.0 Å for O, 1.1 Å for Ba and 1.3 Å for Ti", "note": "The lattice lengths are the unstrained crystal's, and the bare levels the strained film's.", "hse06_gap_eV": 3.67, "r2scan_rvv10_gap_without_spin_orbit_coupling_eV": 2.6, "spin_orbit_coupling_included": true, "bare_ionisation_energy_eV": 7.25, "bare_electron_affinity_eV": 3.58}, "fit": "1 cell of BaTiO₃(11-20) on 1 of AlP(110), with [1-10-1] along [1-10], in 21.1 Å² and 55 atoms; the film is strained by −3.4% and −3.6% in the plane and +2.2% along its normal", "values": {"valence_offset_eV": -3.17, "conduction_offset_eV": -1.77, "work_of_separation_J_per_m2": 1.76, "shortest_distance_across_A": 1.83, "interface_dipole_eV": -2.21, "alignment": "staggered (type II), with the lower conduction edge in BaTiO₃ and the higher valence edge in AlP"}, "standard_errors": {"valence_offset_eV": 0.2, "conduction_offset_eV": 0.2, "interface_dipole_eV": 0.2}, "definitions": {"valence_offset_eV": "The film's valence edge less the substrate's.", "conduction_offset_eV": "The film's conduction edge less the substrate's.", "work_of_separation_J_per_m2": "The energy to part the interface into two relaxed slabs, with the film still strained.", "shortest_distance_across_A": "The shortest distance between an atom of the substrate and one of the film.", "interface_dipole_eV": "How far joining raises the film's levels against the substrate's, from where a common vacuum level puts them.", "standard_errors": "Rough allowances for tied endings, a field in a slab, charge in r²SCAN's bands or a semimetal's gap on the k-mesh. They aren't statistical, and leave out the method's own error."}, "search": ["the learned potential PET-MAD, with D3's dispersion, relaxed 32 placings, and has a work of separation of 1.85 J/m² for this one", "AlP ends, before relaxing and in one cell of its face, in AlP, AlP at 1.9 Å", "BaTiO₃ ends, before relaxing and in one cell of its face, in O, BaTiO at 1.4 Å, O₂ at 2.8 Å (the cut goes through a plane of O₂, and leaves it partly filled, with O)"], "other_endings": [], "bonding": "shortest distance across 1.83 Å (O–Al, the film's atom first); contacts within 1.17 times their covalent radii and 0.7 Å of both atoms' shortest: O–Al 4.7 per nm² at 1.83 Å, Ba–P 4.7 per nm² at 3.14 Å", "structure": {"cell_A": [[3.863, 0.0, 0.0], [0.0, 5.464, 0.0], [0.0, 0.0, 53.76]], "symbols": "Al P Al P Al P Al P Al P Al P Al P Al P Al P Al P O Ba Ti O O O Ba Ti O O O Ba Ti O O O Ba Ti O O O Ba Ti O O O Ba Ti O O O Ba Ti O O", "substrate_atoms": 20, "positions_from_the_learned_potential_A": [[1.93, 2.33, 7.97], [3.86, 1.22, 7.37], [3.86, 0.0, 9.39], [1.93, 4.1, 9.48], [1.93, 2.72, 11.42], [0.0, 1.34, 11.38], [0.0, 0.0, 13.33], [1.93, 4.1, 13.33], [1.93, 2.73, 15.26], [0.0, 1.37, 15.26], [0.0, 0.0, 17.19], [1.93, 4.1, 17.19], [1.93, 2.73, 19.12], [0.0, 1.37, 19.12], [0.0, 5.46, 21.07], [1.93, 4.09, 21.03], [1.93, 2.74, 23.0], [3.86, 1.38, 22.98], [3.86, 5.38, 24.85], [1.93, 4.04, 24.9], [3.85, 1.01, 46.39], [1.92, 2.36, 45.34], [3.85, 5.29, 45.1], [1.92, 4.92, 45.23], [3.86, 0.95, 43.7], [3.85, 3.63, 43.76], [1.92, 5.1, 42.26], [3.85, 2.46, 42.31], [1.92, 2.32, 42.3], [3.86, 3.68, 40.87], [3.85, 0.95, 40.83], [1.92, 2.39, 39.41], [3.84, 5.19, 39.41], [1.93, 5.06, 39.41], [3.86, 0.95, 37.98], [3.85, 3.68, 37.94], [1.92, 5.12, 36.52], [3.84, 2.46, 36.52], [1.93, 2.33, 36.52], [3.86, 3.68, 35.09], [3.85, 0.95, 35.05], [1.92, 2.39, 33.63], [3.84, 5.19, 33.63], [1.93, 5.06, 33.63], [3.86, 0.97, 32.18], [3.86, 3.71, 32.12], [1.92, 5.1, 30.78], [3.85, 2.43, 30.75], [1.93, 2.32, 30.73], [3.86, 3.61, 29.22], [3.86, 0.97, 29.29], [1.92, 2.3, 27.56], [3.85, 5.17, 28.04], [1.93, 4.97, 27.98], [3.86, 0.74, 26.47]], "relaxed_positions_A": [[1.93, 2.33, 7.97], [3.86, 1.22, 7.37], [3.86, 0.0, 9.39], [1.93, 4.1, 9.48], [1.93, 2.72, 11.42], [0.0, 1.34, 11.38], [0.0, 0.0, 13.33], [1.93, 4.1, 13.33], [1.93, 2.73, 15.26], [0.0, 1.37, 15.26], [0.0, 0.0, 17.19], [1.93, 4.1, 17.19], [1.93, 2.73, 19.12], [0.0, 1.37, 19.12], [0.0, 5.47, 21.07], [1.93, 4.1, 21.05], [1.93, 2.75, 23.0], [3.86, 1.38, 23.0], [3.86, 5.4, 24.87], [1.93, 4.04, 24.94], [3.86, 1.01, 46.39], [1.92, 2.35, 45.34], [3.85, 5.28, 45.1], [1.92, 4.92, 45.23], [3.86, 0.95, 43.7], [3.86, 3.63, 43.76], [1.92, 5.1, 42.26], [3.85, 2.45, 42.31], [1.93, 2.31, 42.3], [3.86, 3.68, 40.87], [3.86, 0.94, 40.83], [1.92, 2.39, 39.41], [3.84, 5.18, 39.41], [1.93, 5.06, 39.41], [3.86, 0.95, 37.98], [3.86, 3.68, 37.94], [1.92, 5.12, 36.52], [3.84, 2.45, 36.52], [1.93, 2.32, 36.52], [3.86, 3.68, 35.09], [3.86, 0.94, 35.05], [1.92, 2.39, 33.63], [3.84, 5.18, 33.63], [1.93, 5.06, 33.63], [3.86, 0.97, 32.21], [3.86, 3.71, 32.14], [1.92, 5.1, 30.78], [3.85, 2.44, 30.74], [1.93, 2.32, 30.76], [3.86, 3.6, 29.24], [3.86, 0.96, 29.31], [1.92, 2.31, 27.56], [3.85, 5.18, 28.03], [1.93, 4.98, 28.02], [3.86, 0.77, 26.49]], "largest_force_eV_per_A": 0.025}, "notes_on_the_results": {"warnings": ["The slab of BaTiO₃ carries a field, by which its levels are put 0.23 eV lower at the interface than in its middle. The values are less sure for that.", "In the slab of BaTiO₃, the elements' potentials have shifted from the bulk's by amounts that differ by 0.27 eV, and their mean places its edges.", "BaTiO₃'s bare levels, and so the dipole, are those of its partly filled plane, and may be far from a real surface's. So may the line-up, where the crystals hardly bond.", "In r²SCAN's narrower gaps the two crystals' bands overlap, so charge that passes between them may make the offsets too small."]}, "run_times": ["structure search with the learned potential PET-MAD and D3 (55 atoms): 129 s on 16 vCPUs (AMD EPYC).", "r²SCAN+rVV10 potentials and edges of a bulk crystal in our DFT code, 2 runs (2 to 5 atoms): 8 to 12 s each on 16 vCPUs (AMD EPYC, Intel Xeon).", "HSE06 band edges of a bulk crystal in our DFT code, 2 runs (2 to 5 atoms): 4 to 6 s each on 16 vCPUs (AMD EPYC).", "r²SCAN+rVV10 relaxation of a slab in our DFT code, 3 runs (20 to 55 atoms): 18 to 132 s each on 16 vCPUs (AMD EPYC).", "r²SCAN+rVV10 single point of a slab in our DFT code, 3 runs (20 to 55 atoms): 13 to 57 s each on 16 vCPUs (AMD EPYC, Intel Xeon)."]}